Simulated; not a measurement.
{"material": "Pnma BaH₂(001) on Pm-3m Mg₃NF₃(100)", "family": "junctions of semiconductors and insulators", "design": {"substrate": "Mg3NF3", "film": "BaH2", "fit": 1}, "method": "One abrupt interface between two stoichiometric slabs in vacuum, at 0 K, with the film strained to the substrate. Indices are on the axes of each space group's standard setting. Each crystal was relaxed beforehand in r²SCAN+rVV10 in VASP. The learned potential PET-MAD ranked its faces and endings, and with D3 chose the arrangement, and but for magnetic metals and some other magnets set the film's thinning and inner displacements and each slab's far face, which DFT holds as they are. r²SCAN+rVV10 in our DFT code (PAW, 480 eV, dipole correction) relaxed up to 6 Å on each side of the interface, and the same atoms of each slab alone, for up to three pairs of endings. The values are those of the pair with the highest work of separation less the cost of its two cuts, which is the potential's less what the bare slabs gain in DFT. Band edges are those of the unstrained bulk crystals in HSE06, plus any spin–orbit shift, lined up by the atoms' potentials in each slab's middle, and followed to the interface along any field there. The spin–orbit shifts of BaH₂ are from r²SCAN in VASP.", "check_against_measurements": {"summary": "The valence offsets were compared with published measurements on 103 pairs, whatever face was measured, and the conduction offsets on 40, many of them derived from measured gaps. They were 0.91 and 0.93 eV off (root mean square). Half of the valence offsets were within 0.38 eV, but 19 missed by over 1 eV, and the worst by 3.9 eV. Sorted afterwards, those with a face that is said to be made neutral by a partly filled plane, or with a warning of a field, did no better than predicting no change, and those with a gap of over 6 eV were about 1.2 eV off. The work and the dipole are unchecked. About a fifth of the library was added after this comparison: most of its magnets, ordered alloys and semimetals, every crystal of over 24 atoms, and those with Pr, Nd or a noble gas.", "properties": {"valence offset": {"bar": "missed, with a mean error in a change of 0.92 eV, against a bar of 0.35 and 1.76 for predicting no change", "least_change_taken_as_resolved": "0.95 eV"}, "conduction offset": {"bar": "missed, with a mean error in a change of 0.70 eV, against a bar of 0.35 and 1.42 for predicting no change", "least_change_taken_as_resolved": "0.95 eV"}}}, "warnings": ["Nothing tests how far the two crystals would react in time, or whether this interface could be grown. Other faces, endings or oxygen contents can give very different values."], "caution": "Some of these results are doubtful; see the notes after them.", "substrate": {"formula": "Mg3NF3", "space_group": "Pm-3m", "lattice_lengths_A": [4.181, 4.181, 4.181], "face": "(100)", "cells_in_the_ending": 1, "outer_planes_before_relaxing": "MgF₂, Mg₂NF at 2.1 Å", "on_the_relaxed_bare_face": "each element's outermost atom lies at a depth of 0.0 Å for F, 0.1 Å for Mg and 2.1 Å for N", "hse06_gap_eV": 5.48, "r2scan_rvv10_gap_without_spin_orbit_coupling_eV": 4.52, "spin_orbit_coupling_included": false, "bare_ionisation_energy_eV": 5.32, "bare_electron_affinity_eV": -0.17}, "film": {"formula": "BaH2", "space_group": "Pnma", "lattice_lengths_A": [6.746, 4.127, 7.827], "face": "(001)", "cells_in_the_ending": 1, "outer_planes_before_relaxing": "H, Ba at 0.5 Å, H at 0.9 Å, H at 2.0 Å", "on_the_relaxed_bare_face": "each element's outermost atom lies at a depth of 0.0 Å for H and 0.3 Å for Ba", "note": "The lattice lengths are the unstrained crystal's, and the bare levels the strained film's.", "hse06_gap_eV": 3.79, "r2scan_rvv10_gap_without_spin_orbit_coupling_eV": 3.29, "spin_orbit_coupling_included": true, "bare_ionisation_energy_eV": 4.6, "bare_electron_affinity_eV": 0.8}, "fit": "3 cells of BaH₂(001) on 5 of Mg₃NF₃(100), with [010] along [010], in 87.4 Å² and 265 atoms; the film is strained by +3.3% and +1.3% in the plane and −1.2% along its normal", "values": {"valence_offset_eV": 0.87, "conduction_offset_eV": -0.81, "work_of_separation_J_per_m2": 0.9, "shortest_distance_across_A": 1.85, "interface_dipole_eV": 0.16, "alignment": "straddling (type I), with the lower conduction edge in BaH₂ and the higher valence edge in BaH₂"}, "standard_errors": {}, "definitions": {"valence_offset_eV": "The film's valence edge less the substrate's.", "conduction_offset_eV": "The film's conduction edge less the substrate's.", "work_of_separation_J_per_m2": "The energy to part the interface into two relaxed slabs, with the film still strained.", "shortest_distance_across_A": "The shortest distance between an atom of the substrate and one of the film.", "interface_dipole_eV": "How far joining raises the film's levels against the substrate's, from where a common vacuum level puts them."}, "search": ["the learned potential PET-MAD, with D3's dispersion, relaxed 32 placings of 2 pairs of endings, and has a work of separation of 0.92 J/m² for this one", "Mg₃NF₃ ends, before relaxing and in one cell of its face, in MgF₂, Mg₂NF at 2.1 Å", "BaH₂ ends, before relaxing and in one cell of its face, in H, Ba at 0.5 Å, H at 0.9 Å, H at 2.0 Å"], "other_endings": ["in the same DFT with Mg₃NF₃ ending in Mg₂NF, MgF₂ at 2.1 Å, which ranks 0.31 J/m² behind: valence offset +0.14 eV, conduction offset −1.55 eV, dipole −1.30 eV and work of separation 0.59 J/m², with a bare ionisation energy of 6.04 eV for Mg₃NF₃ and H–Mg nearest across (its joined cell's furthest atom, of Mg, moved 0.69 Å)"], "bonding": "shortest distance across 1.85 Å (H–Mg, the film's atom first); contacts within 1.17 times their covalent radii and 0.7 Å of both atoms' shortest: H–Mg 3.4 per nm² at 1.85–1.89 Å, Ba–F 12.6 per nm² at 2.69–3.15 Å", "structure": {"cell_A": [[4.181, 0.0, 0.0], [0.0, 20.906, 0.0], [0.0, 0.0, 51.84]], "symbols": "Mg Mg N F Mg F F Mg Mg N F Mg F F Mg Mg N F Mg F F Mg Mg N F Mg F F Mg Mg N F Mg F F Mg Mg N F Mg F F Mg Mg N F Mg F F Mg Mg N F Mg F F Mg Mg N F Mg F F Mg Mg N F Mg F F Mg Mg N F Mg F F Mg Mg N F Mg F F Mg Mg N F Mg F F Mg Mg N F Mg F F Mg Mg N F Mg F F Mg Mg N F Mg F F Mg Mg N F Mg F F Mg Mg N F Mg F F Mg Mg N F Mg F F Mg Mg N F Mg F F Mg Mg N F Mg F F Mg Mg N F Mg F F Mg Mg N F Mg F F Mg Mg N F Mg F F Mg Mg N F Mg F F H Ba H H Ba H H Ba H H Ba H H Ba H H Ba H H Ba H H Ba H H Ba H H Ba H H Ba H H Ba H H Ba H H Ba H H Ba H H Ba H H Ba H H Ba H H Ba H H Ba H H Ba H H Ba H H Ba H H Ba H H Ba H H Ba H H Ba H H Ba H H Ba H H Ba H", "substrate_atoms": 175, "positions_from_the_learned_potential_A": [[4.18, 2.09, 6.83], [2.09, 20.9, 6.83], [2.08, 2.09, 6.87], [4.18, 20.9, 6.62], [2.09, 2.09, 8.96], [2.09, 20.9, 8.97], [4.18, 2.09, 8.97], [4.18, 2.09, 11.06], [2.09, 20.9, 11.06], [2.09, 2.09, 11.07], [4.18, 20.91, 11.08], [2.09, 2.09, 13.17], [2.09, 0.0, 13.17], [0.0, 2.09, 13.17], [0.0, 2.09, 15.26], [2.09, 0.0, 15.26], [2.09, 2.09, 15.26], [0.0, 0.0, 15.26], [2.09, 2.09, 17.35], [2.09, 0.0, 17.35], [0.0, 2.09, 17.35], [0.0, 2.09, 19.44], [2.09, 0.0, 19.44], [2.09, 2.09, 19.44], [0.0, 0.0, 19.44], [2.09, 2.11, 21.52], [2.09, 20.89, 21.53], [0.0, 2.1, 21.53], [0.0, 2.07, 23.6], [2.09, 20.87, 23.58], [2.1, 2.05, 23.6], [0.0, 20.88, 23.61], [2.1, 1.89, 25.63], [2.1, 20.87, 25.71], [0.0, 2.05, 25.71], [4.18, 6.27, 6.83], [2.09, 4.18, 6.83], [2.08, 6.27, 6.87], [4.18, 4.18, 6.62], [2.09, 6.27, 8.96], [2.09, 4.18, 8.97], [4.18, 6.27, 8.97], [4.18, 6.27, 11.06], [2.09, 4.18, 11.06], [2.09, 6.27, 11.07], [4.18, 4.18, 11.08], [2.09, 6.27, 13.17], [2.09, 4.18, 13.17], [0.0, 6.27, 13.17], [0.0, 6.27, 15.26], [2.09, 4.18, 15.26], [2.09, 6.27, 15.26], [0.0, 4.18, 15.26], [2.09, 6.27, 17.35], [2.09, 4.18, 17.35], [0.0, 6.27, 17.35], [0.0, 6.27, 19.44], [2.09, 4.18, 19.44], [2.09, 6.27, 19.44], [0.0, 4.18, 19.44], [2.09, 6.27, 21.58], [2.09, 4.2, 21.58], [0.0, 6.27, 21.6], [0.0, 6.27, 23.73], [2.09, 4.16, 23.73], [2.09, 6.28, 23.76], [0.0, 4.17, 23.74], [2.09, 6.44, 25.87], [2.09, 3.84, 25.87], [0.0, 6.24, 25.82], [4.18, 10.45, 6.83], [2.09, 8.36, 6.83], [2.08, 10.45, 6.87], [4.18, 8.36, 6.62], [2.09, 10.45, 8.96], [2.09, 8.36, 8.97], [4.18, 10.45, 8.97], [4.18, 10.45, 11.06], [2.09, 8.36, 11.06], [2.09, 10.45, 11.07], [4.18, 8.36, 11.08], [2.09, 10.45, 13.17], [2.09, 8.36, 13.17], [0.0, 10.45, 13.17], [0.0, 10.45, 15.26], [2.09, 8.36, 15.26], [2.09, 10.45, 15.26], [0.0, 8.36, 15.26], [2.09, 10.45, 17.35], [2.09, 8.36, 17.35], [0.0, 10.45, 17.35], [0.0, 10.45, 19.44], [2.09, 8.36, 19.44], [2.09, 10.45, 19.44], [0.0, 8.36, 19.44], [2.09, 10.44, 21.54], [2.09, 8.35, 21.59], [0.0, 10.44, 21.55], [0.0, 10.48, 23.64], [2.09, 8.4, 23.7], [2.09, 10.48, 23.65], [0.0, 8.38, 23.73], [2.09, 10.7, 25.74], [2.09, 8.46, 25.98], [0.01, 10.54, 25.74], [4.18, 14.63, 6.83], [2.09, 12.54, 6.83], [2.08, 14.63, 6.87], [4.18, 12.54, 6.62], [2.09, 14.63, 8.96], [2.09, 12.54, 8.97], [4.18, 14.63, 8.97], [4.18, 14.63, 11.06], [2.09, 12.54, 11.06], [2.09, 14.63, 11.07], [4.18, 12.54, 11.08], [2.09, 14.63, 13.17], [2.09, 12.54, 13.17], [0.0, 14.63, 13.17], [0.0, 14.63, 15.26], [2.09, 12.54, 15.26], [2.09, 14.63, 15.26], [0.0, 12.54, 15.26], [2.09, 14.63, 17.35], [2.09, 12.54, 17.35], [0.0, 14.63, 17.35], [0.0, 14.63, 19.44], [2.09, 12.54, 19.44], [2.09, 14.63, 19.44], [0.0, 12.54, 19.44], [2.09, 14.65, 21.5], [2.09, 12.54, 21.52], [0.0, 14.65, 21.52], [0.0, 14.66, 23.58], [2.09, 12.58, 23.57], [2.09, 14.67, 23.57], [0.0, 12.57, 23.59], [2.1, 14.62, 25.6], [2.09, 12.69, 25.66], [0.0, 14.77, 25.66], [4.18, 18.81, 6.83], [2.09, 16.72, 6.83], [2.08, 18.81, 6.87], [4.18, 16.72, 6.62], [2.09, 18.81, 8.96], [2.09, 16.72, 8.97], [4.18, 18.81, 8.97], [4.18, 18.81, 11.06], [2.09, 16.72, 11.06], [2.09, 18.81, 11.07], [4.18, 16.72, 11.08], [2.09, 18.82, 13.17], [2.09, 16.72, 13.17], [0.0, 18.82, 13.17], [0.0, 18.82, 15.26], [2.09, 16.72, 15.26], [2.09, 18.82, 15.26], [0.0, 16.72, 15.26], [2.09, 18.82, 17.35], [2.09, 16.72, 17.35], [0.0, 18.82, 17.35], [0.0, 18.82, 19.44], [2.09, 16.72, 19.44], [2.09, 18.82, 19.44], [0.0, 16.72, 19.44], [2.09, 18.81, 21.52], [2.09, 16.74, 21.52], [0.0, 18.81, 21.55], [0.0, 18.79, 23.66], [2.09, 16.73, 23.59], [2.09, 18.79, 23.66], [0.0, 16.73, 23.62], [2.09, 18.89, 25.77], [2.1, 16.6, 25.92], [0.01, 18.68, 25.75], [0.0, 11.92, 45.22], [2.09, 6.45, 44.96], [2.09, 9.03, 44.82], [0.0, 7.26, 43.66], [0.0, 9.87, 43.4], [2.09, 4.94, 42.76], [2.09, 8.38, 41.75], [4.18, 6.35, 41.22], [4.18, 10.68, 40.91], [2.09, 5.68, 39.83], [2.09, 10.02, 39.51], [4.18, 7.97, 38.98], [4.18, 11.46, 37.91], [2.09, 6.54, 37.38], [2.09, 9.17, 37.06], [4.18, 7.22, 35.96], [4.18, 9.85, 35.65], [2.09, 4.93, 35.11], [2.09, 8.41, 34.05], [4.18, 6.36, 33.52], [4.18, 10.7, 33.2], [2.09, 5.61, 32.34], [2.09, 10.03, 31.82], [4.18, 8.04, 31.35], [4.18, 11.28, 30.15], [2.09, 6.45, 29.99], [2.09, 8.92, 29.52], [0.0, 6.81, 28.63], [0.0, 9.33, 28.09], [2.09, 5.66, 27.55], [0.0, 4.95, 45.22], [2.09, 20.38, 44.96], [2.09, 2.06, 44.82], [0.0, 0.29, 43.66], [0.0, 2.9, 43.4], [2.09, 18.88, 42.76], [2.09, 1.41, 41.75], [4.18, 20.29, 41.22], [4.18, 3.71, 40.91], [2.09, 19.62, 39.83], [2.09, 3.05, 39.51], [4.18, 1.0, 38.98], [4.18, 4.49, 37.91], [2.09, 20.48, 37.38], [2.09, 2.2, 37.06], [4.18, 0.25, 35.96], [4.18, 2.88, 35.65], [2.09, 18.87, 35.11], [2.09, 1.44, 34.05], [4.18, 20.3, 33.52], [4.18, 3.73, 33.2], [2.09, 19.72, 32.01], [2.09, 3.1, 31.79], [4.17, 1.08, 31.32], [4.18, 4.68, 30.54], [2.09, 20.8, 29.47], [2.09, 3.1, 29.09], [0.0, 0.92, 28.31], [0.0, 4.02, 27.72], [2.1, 18.69, 27.66], [0.0, 18.89, 45.22], [2.09, 13.42, 44.96], [2.09, 16.0, 44.82], [0.0, 14.23, 43.66], [0.0, 16.83, 43.4], [2.09, 11.91, 42.76], [2.09, 15.35, 41.75], [4.18, 13.32, 41.22], [4.18, 17.65, 40.91], [2.09, 12.65, 39.83], [2.09, 16.99, 39.51], [4.18, 14.94, 38.98], [4.18, 18.43, 37.91], [2.09, 13.51, 37.38], [2.09, 16.14, 37.06], [4.18, 14.19, 35.96], [4.18, 16.81, 35.65], [2.09, 11.9, 35.11], [2.09, 15.38, 34.05], [4.18, 13.33, 33.52], [4.18, 17.67, 33.2], [2.09, 12.65, 32.08], [2.09, 17.04, 31.68], [4.18, 14.93, 31.26], [4.17, 18.41, 30.12], [2.09, 13.38, 29.57], [2.09, 16.03, 29.2], [4.18, 14.18, 28.26], [0.0, 16.86, 27.85], [2.09, 10.8, 27.61]], "relaxed_positions_A": [[4.18, 2.09, 6.83], [2.09, 20.9, 6.83], [2.08, 2.09, 6.87], [4.18, 20.9, 6.62], [2.09, 2.09, 8.96], [2.09, 20.9, 8.97], [4.18, 2.09, 8.97], [4.18, 2.09, 11.06], [2.09, 20.9, 11.06], [2.09, 2.09, 11.07], [4.18, 20.91, 11.08], [2.09, 2.09, 13.17], [2.09, 0.0, 13.17], [0.0, 2.09, 13.17], [0.0, 2.09, 15.26], [2.09, 0.0, 15.26], [2.09, 2.09, 15.26], [0.0, 0.0, 15.26], [2.09, 2.09, 17.35], [2.09, 0.0, 17.35], [0.0, 2.09, 17.35], [0.0, 2.09, 19.44], [2.09, 0.0, 19.44], [2.09, 2.09, 19.44], [0.0, 0.0, 19.44], [2.09, 2.11, 21.53], [2.09, 20.89, 21.53], [0.0, 2.1, 21.52], [0.0, 2.07, 23.61], [2.09, 20.88, 23.59], [2.09, 2.06, 23.6], [-0.0, 20.88, 23.61], [2.09, 1.91, 25.64], [2.09, 20.89, 25.7], [-0.0, 2.1, 25.7], [4.18, 6.27, 6.83], [2.09, 4.18, 6.83], [2.08, 6.27, 6.87], [4.18, 4.18, 6.62], [2.09, 6.27, 8.96], [2.09, 4.18, 8.97], [4.18, 6.27, 8.97], [4.18, 6.27, 11.06], [2.09, 4.18, 11.06], [2.09, 6.27, 11.07], [4.18, 4.18, 11.08], [2.09, 6.27, 13.17], [2.09, 4.18, 13.17], [0.0, 6.27, 13.17], [0.0, 6.27, 15.26], [2.09, 4.18, 15.26], [2.09, 6.27, 15.26], [0.0, 4.18, 15.26], [2.09, 6.27, 17.35], [2.09, 4.18, 17.35], [0.0, 6.27, 17.35], [0.0, 6.27, 19.44], [2.09, 4.18, 19.44], [2.09, 6.27, 19.44], [0.0, 4.18, 19.44], [2.09, 6.27, 21.58], [2.09, 4.2, 21.57], [0.0, 6.27, 21.58], [-0.0, 6.26, 23.72], [2.09, 4.16, 23.72], [2.09, 6.27, 23.74], [0.0, 4.17, 23.7], [2.09, 6.41, 25.86], [2.09, 3.88, 25.85], [0.0, 6.21, 25.78], [4.18, 10.45, 6.83], [2.09, 8.36, 6.83], [2.08, 10.45, 6.87], [4.18, 8.36, 6.62], [2.09, 10.45, 8.96], [2.09, 8.36, 8.97], [4.18, 10.45, 8.97], [4.18, 10.45, 11.06], [2.09, 8.36, 11.06], [2.09, 10.45, 11.07], [4.18, 8.36, 11.08], [2.09, 10.45, 13.17], [2.09, 8.36, 13.17], [0.0, 10.45, 13.17], [0.0, 10.45, 15.26], [2.09, 8.36, 15.26], [2.09, 10.45, 15.26], [0.0, 8.36, 15.26], [2.09, 10.45, 17.35], [2.09, 8.36, 17.35], [0.0, 10.45, 17.35], [0.0, 10.45, 19.44], [2.09, 8.36, 19.44], [2.09, 10.45, 19.44], [0.0, 8.36, 19.44], [2.09, 10.44, 21.54], [2.09, 8.35, 21.58], [0.0, 10.44, 21.54], [0.0, 10.47, 23.65], [2.09, 8.39, 23.72], [2.09, 10.48, 23.65], [0.0, 8.37, 23.72], [2.09, 10.69, 25.74], [2.09, 8.44, 25.93], [0.0, 10.5, 25.72], [4.18, 14.63, 6.83], [2.09, 12.54, 6.83], [2.08, 14.63, 6.87], [4.18, 12.54, 6.62], [2.09, 14.63, 8.96], [2.09, 12.54, 8.97], [4.18, 14.63, 8.97], [4.18, 14.63, 11.06], [2.09, 12.54, 11.06], [2.09, 14.63, 11.07], [4.18, 12.54, 11.08], [2.09, 14.63, 13.17], [2.09, 12.54, 13.17], [0.0, 14.63, 13.17], [0.0, 14.63, 15.26], [2.09, 12.54, 15.26], [2.09, 14.63, 15.26], [0.0, 12.54, 15.26], [2.09, 14.63, 17.35], [2.09, 12.54, 17.35], [0.0, 14.63, 17.35], [0.0, 14.63, 19.44], [2.09, 12.54, 19.44], [2.09, 14.63, 19.44], [0.0, 12.54, 19.44], [2.09, 14.65, 21.51], [2.09, 12.54, 21.52], [0.0, 14.65, 21.51], [0.0, 14.66, 23.59], [2.09, 12.57, 23.57], [2.09, 14.66, 23.57], [0.0, 12.57, 23.58], [2.09, 14.6, 25.62], [2.09, 12.67, 25.64], [0.0, 14.77, 25.64], [4.18, 18.81, 6.83], [2.09, 16.72, 6.83], [2.08, 18.81, 6.87], [4.18, 16.72, 6.62], [2.09, 18.81, 8.96], [2.09, 16.72, 8.97], [4.18, 18.81, 8.97], [4.18, 18.81, 11.06], [2.09, 16.72, 11.06], [2.09, 18.81, 11.07], [4.18, 16.72, 11.08], [2.09, 18.82, 13.17], [2.09, 16.72, 13.17], [0.0, 18.82, 13.17], [0.0, 18.82, 15.26], [2.09, 16.72, 15.26], [2.09, 18.82, 15.26], [0.0, 16.72, 15.26], [2.09, 18.82, 17.35], [2.09, 16.72, 17.35], [0.0, 18.82, 17.35], [0.0, 18.82, 19.44], [2.09, 16.72, 19.44], [2.09, 18.82, 19.44], [0.0, 16.72, 19.44], [2.09, 18.8, 21.54], [2.09, 16.74, 21.52], [-0.0, 18.81, 21.55], [0.0, 18.8, 23.67], [2.09, 16.73, 23.63], [2.09, 18.8, 23.66], [0.0, 16.73, 23.61], [2.09, 18.91, 25.79], [2.09, 16.6, 25.89], [-0.0, 18.69, 25.74], [0.0, 11.91, 45.22], [2.09, 6.44, 44.97], [2.09, 9.03, 44.82], [0.0, 7.25, 43.66], [0.0, 9.86, 43.41], [2.09, 4.94, 42.77], [2.09, 8.37, 41.76], [4.18, 6.35, 41.22], [4.18, 10.68, 40.92], [2.09, 5.68, 39.84], [2.09, 10.02, 39.52], [4.18, 7.97, 38.99], [4.18, 11.45, 37.92], [2.09, 6.54, 37.39], [2.09, 9.16, 37.07], [4.18, 7.21, 35.97], [4.18, 9.84, 35.65], [2.09, 4.92, 35.12], [2.09, 8.41, 34.06], [4.18, 6.36, 33.52], [4.18, 10.7, 33.21], [2.09, 5.61, 32.34], [2.09, 10.04, 31.84], [4.18, 8.05, 31.32], [4.18, 11.31, 30.15], [2.09, 6.47, 30.02], [2.09, 8.95, 29.52], [-0.0, 6.77, 28.61], [-0.0, 9.31, 28.12], [2.09, 5.73, 27.58], [0.0, 4.94, 45.22], [2.09, 20.38, 44.97], [2.09, 2.06, 44.82], [0.0, 0.28, 43.66], [0.0, 2.89, 43.41], [2.09, 18.88, 42.77], [2.09, 1.41, 41.76], [4.18, 20.29, 41.22], [4.18, 3.71, 40.92], [2.09, 19.62, 39.84], [2.09, 3.05, 39.52], [4.18, 1.0, 38.99], [4.18, 4.49, 37.92], [2.09, 20.47, 37.39], [2.09, 2.19, 37.07], [4.18, 0.25, 35.97], [4.18, 2.87, 35.65], [2.09, 18.86, 35.12], [2.09, 1.44, 34.06], [4.18, 20.3, 33.52], [4.18, 3.73, 33.21], [2.09, 19.73, 31.98], [2.09, 3.08, 31.8], [4.18, 1.08, 31.26], [4.18, 4.67, 30.54], [2.09, 20.79, 29.49], [2.09, 3.04, 29.06], [-0.0, 0.92, 28.25], [-0.0, 4.05, 27.77], [2.09, 18.7, 27.67], [0.0, 18.88, 45.22], [2.09, 13.41, 44.97], [2.09, 16.0, 44.82], [0.0, 14.22, 43.66], [0.0, 16.83, 43.41], [2.09, 11.91, 42.77], [2.09, 15.34, 41.76], [4.18, 13.32, 41.22], [4.18, 17.65, 40.92], [2.09, 12.65, 39.84], [2.09, 16.99, 39.52], [4.18, 14.94, 38.99], [4.18, 18.42, 37.92], [2.09, 13.5, 37.39], [2.09, 16.13, 37.07], [4.18, 14.18, 35.97], [4.18, 16.81, 35.65], [2.09, 11.89, 35.12], [2.09, 15.38, 34.06], [4.18, 13.33, 33.52], [4.18, 17.67, 33.21], [2.09, 12.67, 32.07], [2.09, 17.04, 31.69], [4.18, 14.93, 31.2], [4.18, 18.45, 30.1], [2.09, 13.37, 29.58], [2.09, 16.02, 29.18], [4.18, 14.18, 28.2], [-0.0, 16.87, 27.86], [2.09, 10.81, 27.62]], "largest_force_eV_per_A": 0.046}, "notes_on_the_results": {"warnings": ["The comparison with measurements had no search of the whole zone, and took every spin–orbit shift from r²SCAN, so it doesn't test how the edges of BaH₂ are found here."]}, "run_times": ["structure search with the learned potential PET-MAD and D3 (265 atoms): 390 s on 16 vCPUs (Intel Xeon).", "r²SCAN+rVV10 potentials and edges of a bulk crystal in our DFT code, 2 runs (7 to 12 atoms): 6 to 17 s each on 16 vCPUs (AMD EPYC, Intel Xeon).", "HSE06 band edges of a bulk crystal in our DFT code, 2 runs (7 to 12 atoms): 4 to 14 s each on 16 vCPUs (Intel Xeon).", "r²SCAN+rVV10 relaxation of a slab in our DFT code, 5 runs (90 to 265 atoms): 177 to 1,972 s each on 16 vCPUs (Intel Xeon).", "r²SCAN+rVV10 single point of a slab in our DFT code, 5 runs (90 to 265 atoms): 77 to 883 s each on 16 vCPUs (Intel Xeon).", "HSE06 band edges of Mg₃NF₃, at listed points and over the zone, in our DFT code (7 atoms): 12 s on 16 vCPUs (Intel Xeon).", "HSE06 band edges of BaH₂, at listed points and over the zone, in our DFT code (12 atoms): 13 s on 16 vCPUs (Intel Xeon)."]}